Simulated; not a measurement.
{"formula": "K4ReN3", "space_group": "C2/c", "property": "orbital make-up of the electronic states", "method": {"name": "r²SCAN, with Löwdin's projections of the states", "program": "our DFT code", "known_error": "In our tests on 61 crystals, our DFT code and VASP agreed within 0.05 eV on a centre and 1 point on a share nine times in ten, but another choice of orbitals often changes a share by 10 to 60% of itself, and typically moves a centre by 0.1 eV, or by 0.3 for an early metal's d and 0.7 for a metal's p."}, "notes": ["Our DFT code projects the states on free atoms' orbitals, made orthogonal by Löwdin's method, and our own script averages over energy, so counts and shares are approximate.", "A shell's centre is the mean energy of the middle 80% of its filled states, over all its element's atoms, and its marks are the means around their 10% and 90% points. Its count includes its share of the bonds, so a formally empty shell has one too.", "What a shell has below the lowest energy that is counted, as in the 2s bands of N, O and F, is left out, so its count can be short.", "Energies are from the valence-band top, and states are counted down to −12 eV, or −17 for K 3p. A shell may have gaps between its marks, so its centre is a mean and needn't be a level. Weight in a distant band can pull a mark far out, and the centre too.", "The shares of the highest filled and the lowest empty state are means over any states that are degenerate with them. Those within 0.3 eV can differ, since a flatter band nearby can outweigh that state.", "The rest of the states lies in shells that aren't named, such as most elements' outer s, or in no orbital, as between the atoms. At the lowest empty state it is so large that the named shells are a poor description. Most metals' empty p shells aren't projected on, so their neighbours' counts and shares take in part of that weight.", "These states are calculated without spin–orbit coupling, which would split Re 5d.", "The remaining notes are on the crystal's structure and ground state.", "The gap in r²SCAN is typically 20 to 30% too narrow, by our tests."], "values": {"filled_shells": {"K 3p": {"electrons_per_atom": 6.0, "centre_eV": -13.9, "lower_mark_eV": -14.4, "upper_mark_eV": -13.4}, "Re 5d": {"electrons_per_atom": 4.7, "centre_eV": -2.55, "lower_mark_eV": -3.6, "upper_mark_eV": -0.2}, "N 2p": {"electrons_per_atom": 4.3, "centre_eV": -1.68, "lower_mark_eV": -3.5, "upper_mark_eV": -0.3}}, "shares_within_0.3_eV_of_the_valence_band_top_percent": {"N 2p": 51, "Re 5d": 28, "the rest": 21}, "shares_within_0.3_eV_of_the_conduction_band_bottom_percent": {"Re 5d": 37, "N 2p": 26, "the rest": 37}, "shares_of_the_highest_filled_state_percent": {"Re 5d": 57, "N 2p": 6, "the rest": 36}, "shares_of_the_lowest_empty_state_percent": {"Re 5d": 13, "N 2p": 1, "the rest": 86}}, "structure": {"cell": {"a": 11.813, "b": 6.864, "c": 10.156, "beta": 118.63}, "sites": [["K", "8f", 0.0891, 0.1707, 0.4618], ["K", "8f", 0.2222, 0.3672, 0.134], ["Re", "4e", 0, 0.6151, 0.25], ["N", "4e", 0, 0.8771, 0.25], ["N", "8f", 0.1517, 0.4872, 0.3405]], "relaxed_in": "r²SCAN", "starting_structure": "a guess, made by putting other elements into another crystal's structure, and relaxing or resizing it with learned potentials"}, "ground_state": {"method": "r²SCAN", "program": "our DFT code", "energy_above_hull_meV_per_atom": 22, "magnetic_order": "none"}, "notes_on_the_results": {"notes": ["The highest energy at which K 3p holds most of the states is −13.32 eV, with no empty range between that and the next filled states.", "The remaining notes are on the crystal's structure and ground state.", "The crystal's relaxation began in space group Cc with 16 atoms in the primitive cell, and ended within 0.03 Å of the higher symmetry of space group C2/c."]}, "run_times": {"this_property": ["Our DFT code, r²SCAN single point with density of states (16 atoms, 5×5×5 k-mesh, 10×10×10 k-mesh for the density of states): 3.1 min on 16 vCPUs (Intel Xeon)."]}}